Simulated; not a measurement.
{"material": "Pn-3m Cu₂O(110) on Fd-3m CoCr₂O₄(110)", "family": "junctions of semiconductors and insulators", "design": {"substrate": "CoCr2O4", "film": "Cu2O", "fit": 1}, "method": "One abrupt interface between two stoichiometric slabs in vacuum, at 0 K, with the film strained to the substrate. Indices are on the axes of each space group's standard setting. Each crystal was relaxed beforehand in r²SCAN+rVV10 in VASP. The learned potential PET-MAD ranked its faces and endings, and with D3 chose the arrangement, and but for magnetic metals and some other magnets set the film's thinning and inner displacements and each slab's far face, which DFT holds as they are. r²SCAN+rVV10 in our DFT code (PAW, 480 eV, dipole correction) relaxed up to 6 Å on each side of the interface, and the same atoms of each slab alone, for up to three pairs of endings. The values are those of the pair with the highest work of separation less the cost of its two cuts, which is the potential's less what the bare slabs gain in DFT. That pair's bare film is then compared, by its shape, with a table, made once beforehand, of the substrates that this library's calculations relaxed for the same cut of its face. Here the most like of them lies clearly above the lowest in a cell that tiles this one, of those with no more paired anions. So the film is also started from that lowest slab, strained to fit, and relaxed and run in the same way as the search's. It ends 0.15 J/m² lower, so the work of separation, the film's bare levels and the dipole are that film's. The field that carries the film's band edges to the interface in the joined cell is still fitted with the search's own film. Band edges are those of the unstrained bulk crystals in HSE06, plus any spin–orbit shift, lined up by the atoms' potentials in each slab's middle, and followed to the interface along any field there. The spin–orbit shifts of Cu₂O are from r²SCAN in VASP.", "check_against_measurements": {"summary": "The valence offsets were compared with published measurements on 103 pairs, whatever face was measured, and the conduction offsets on 40, many of them derived from measured gaps. They were 0.91 and 0.93 eV off (root mean square). Half of the valence offsets were within 0.38 eV, but 19 missed by over 1 eV, and the worst by 3.9 eV. Sorted afterwards, those with a face that is said to be made neutral by a partly filled plane, or with a warning of a field, did no better than predicting no change, and those with a gap of over 6 eV were about 1.2 eV off. The work and the dipole are unchecked. About a fifth of the library was added after this comparison: most of its magnets, ordered alloys and semimetals, every crystal of over 24 atoms, and those with Pr, Nd or a noble gas.", "properties": {"valence offset": {"bar": "missed, with a mean error in a change of 0.92 eV, against a bar of 0.35 and 1.76 for predicting no change", "least_change_taken_as_resolved": "0.95 eV"}, "conduction offset": {"bar": "missed, with a mean error in a change of 0.70 eV, against a bar of 0.35 and 1.42 for predicting no change", "least_change_taken_as_resolved": "0.95 eV"}}}, "known_limit": "Our DFT code often warns that a k-mesh, which is shifted off Γ, lacks the crystal's symmetry. For 107 bulk crystals with that warning, the HSE06 gaps were within 0.1 eV of VASP's. Its effect on the slabs is untested.", "warnings": ["HSE06 can miss a magnet's gap by over 1 eV. It makes those of iron(III)'s and chromium(III)'s oxides too wide, and those of manganese(II)'s compounds too narrow.", "Nothing tests how far the two crystals would react in time, or whether this interface could be grown. Other faces, endings or oxygen contents can give very different values."], "caution": "Some of these results are doubtful; see the notes after them.", "substrate": {"formula": "CoCr2O4", "space_group": "Fd-3m", "lattice_lengths_A": [8.302, 8.302, 8.302], "face": "(110)", "cells_in_the_ending": 1, "outer_planes_before_relaxing": "CrO₂, Co₂Cr₂O₄ at 1.6 Å, Cr₂O₄ at 3.1 Å (the cut goes through a plane of Cr₂O₄, and leaves it partly filled, with CrO₂)", "on_the_relaxed_bare_face": "each element's outermost atom lies at a depth of 0.0 Å for O, 0.2 Å for Cr and 1.4 Å for Co", "hse06_gap_eV": 3.81, "r2scan_rvv10_gap_without_spin_orbit_coupling_eV": 1.65, "spin_orbit_coupling_included": false, "bare_ionisation_energy_eV": 6.66, "bare_electron_affinity_eV": 2.85}, "film": {"formula": "Cu2O", "space_group": "Pn-3m", "lattice_lengths_A": [4.24, 4.24, 4.24], "face": "(110)", "cells_in_the_ending": 1, "outer_planes_before_relaxing": "Cu, Cu₂O₂ at 1.5 Å, Cu₂ at 3.0 Å (the cut goes through a plane of Cu₂, and leaves it partly filled, with Cu)", "on_the_relaxed_bare_face": "each element's outermost atom lies at a depth of 0.0 Å for Cu and 0.3 Å for O", "note": "The lattice lengths are the unstrained crystal's, and the bare levels the strained film's.", "hse06_gap_eV": 1.95, "r2scan_rvv10_gap_without_spin_orbit_coupling_eV": 0.79, "spin_orbit_coupling_included": true, "bare_ionisation_energy_eV": 5.41, "bare_electron_affinity_eV": 3.45}, "fit": "2 cells of Cu₂O(110) on 1 of CoCr₂O₄(110), with [1-10] along [1-10], in 48.7 Å² and 194 atoms; the film is strained by −2.1% and −2.1% in the plane and +3.6% along its normal", "values": {"valence_offset_eV": 1.25, "conduction_offset_eV": -0.6, "work_of_separation_J_per_m2": 1.37, "shortest_distance_across_A": 1.88, "interface_dipole_eV": -0.0, "alignment": "straddling (type I), with the lower conduction edge in Cu₂O and the higher valence edge in Cu₂O"}, "standard_errors": {}, "definitions": {"valence_offset_eV": "The film's valence edge less the substrate's.", "conduction_offset_eV": "The film's conduction edge less the substrate's.", "work_of_separation_J_per_m2": "The energy to part the interface into two relaxed slabs, with the film still strained.", "shortest_distance_across_A": "The shortest distance between an atom of the substrate and one of the film.", "interface_dipole_eV": "How far joining raises the film's levels against the substrate's, from where a common vacuum level puts them."}, "search": ["the learned potential PET-MAD, with D3's dispersion, relaxed 32 placings, and has a work of separation of 1.59 J/m² for this one, against its own bare slabs", "CoCr₂O₄ ends, before relaxing and in one cell of its face, in CrO₂, Co₂Cr₂O₄ at 1.6 Å, Cr₂O₄ at 3.1 Å (the cut goes through a plane of Cr₂O₄, and leaves it partly filled, with CrO₂)", "Cu₂O ends, before relaxing and in one cell of its face, in Cu, Cu₂O₂ at 1.5 Å, Cu₂ at 3.0 Å (the cut goes through a plane of Cu₂, and leaves it partly filled, with Cu)", "the potential has no spin, and was given Zn in place of Co and Ga in place of Cr"], "other_endings": [], "bonding": "shortest distance across 1.88 Å (Cu–O, the film's atom first); contacts within 1.17 times their covalent radii and 0.7 Å of both atoms' shortest: Cu–O 6.2 per nm² at 1.88–2.27 Å, O–Cr 2.1 per nm² at 1.94 Å, Cu–Cr 2.1 per nm² at 2.58 Å, Cu–Co 2.1 per nm² at 2.63 Å", "magnetism": ["bulk CoCr₂O₄ is ferrimagnetic, with 2.6 µB on Co (opposed) and 2.8 µB on Cr and 3.0 µB for each formula unit, which came lowest from 7 collinear starts in VASP's r²SCAN before it was relaxed, by 5 meV for each magnetic atom; longer and non-collinear orders weren't tried, and the real crystal's may differ", "in our DFT code's spheres, which differ from VASP's, its magnetic atoms nearest the interface have 2.3 µB on Cr, against 2.1 µB on Cr at the bare face; inside the slab they have 2.4 µB on Cr and 2.4 µB on Co", "with spins started as in the bulk, the joined cell has 42.0 µB, and its parts 42.0"], "moments_of_the_structures_atoms_bohr_magnetons": [-0.11, 2.1, 0.07, -2.38, -2.25, 2.28, 2.28, -0.05, -0.04, -0.05, -0.04, -0.06, -0.01, 2.33, 2.37, -0.01, -0.05, -2.36, -2.37, 2.38, 2.38, -0.04, -0.03, -0.04, -0.03, -0.03, -0.03, 2.41, 2.4, -0.03, -0.03, -2.38, -2.38, 2.41, 2.41, -0.03, -0.03, -0.03, -0.03, -0.03, -0.03, 2.41, 2.41, -0.03, -0.03, -2.38, -2.38, 2.41, 2.41, -0.03, -0.03, -0.03, -0.03, -0.03, -0.03, 2.41, 2.41, -0.03, -0.03, -2.38, -2.38, 2.41, 2.41, -0.03, -0.03, -0.03, -0.03, -0.03, -0.03, 2.4, 2.39, -0.04, -0.03, -2.39, -2.38, 2.39, 2.42, -0.04, -0.04, -0.04, -0.02, -0.04, -0.03, 2.37, 2.33, -0.02, -0.06, -2.36, -2.34, 2.28, 2.43, -0.02, -0.04, -0.03, -0.05, 0.04, 2.32, -0.13, -0.0, -0.0, -0.0, -0.0, -0.0, -0.0, -0.0, -0.0, -0.0, -0.0, -0.0, -0.0, -0.0, -0.0, -0.0, -0.0, -0.0, -0.0, -0.0, -0.0, -0.0, -0.0, -0.0, -0.0, -0.0, -0.0, -0.0, -0.0, -0.0, -0.0, -0.0, -0.0, -0.0, -0.0, -0.0, -0.0, -0.0, 0.0, -0.01, -0.0, -0.0, -0.0, -0.01, -0.05, -0.0, 0.0, 0.0, -0.0, -0.0, -0.0, -0.0, -0.0, 0.0, -0.0, -0.0, -0.0, -0.0, -0.0, -0.0, -0.0, -0.0, -0.0, -0.0, -0.0, -0.0, -0.0, -0.0, -0.0, -0.0, -0.0, -0.0, -0.0, -0.0, -0.0, -0.0, -0.0, -0.0, -0.0, -0.0, -0.0, -0.0, -0.0, -0.0, -0.0, -0.0, -0.0, -0.01, -0.0, -0.0, -0.01, -0.01, -0.03, -0.02, -0.01, -0.01, -0.08], "structure": {"cell_A": [[5.871, 0.0, 0.0], [0.0, 8.302, 0.0], [0.0, 0.0, 60.48]], "symbols": "O Cr O Co Co Cr Cr O O O O O O Cr Cr O O Co Co Cr Cr O O O O O O Cr Cr O O Co Co Cr Cr O O O O O O Cr Cr O O Co Co Cr Cr O O O O O O Cr Cr O O Co Co Cr Cr O O O O O O Cr Cr O O Co Co Cr Cr O O O O O O Cr Cr O O Co Co Cr Cr O O O O O Cr O Cu Cu Cu O O Cu Cu Cu Cu O O Cu Cu Cu Cu O O Cu Cu Cu Cu O O Cu Cu Cu Cu O O Cu Cu Cu Cu O O Cu Cu Cu Cu O O Cu Cu Cu Cu O O Cu Cu Cu Cu O O Cu Cu Cu Cu O O Cu Cu Cu Cu O O Cu Cu Cu Cu O O Cu Cu Cu Cu O O Cu Cu Cu Cu O O Cu Cu Cu Cu O O Cu Cu Cu Cu O O Cu", "substrate_atoms": 98, "positions_from_the_learned_potential_A": [[2.95, 0.71, 7.79], [2.94, 7.32, 8.22], [2.94, 5.43, 8.18], [2.94, 2.01, 9.19], [5.87, 8.1, 9.8], [1.6, 5.07, 9.58], [4.27, 5.06, 9.58], [4.33, 7.07, 9.55], [4.45, 3.24, 9.51], [1.55, 7.08, 9.55], [1.42, 3.24, 9.51], [2.93, 5.31, 10.95], [0.0, 5.11, 10.69], [0.0, 3.06, 10.77], [2.93, 7.27, 11.04], [2.94, 0.91, 11.07], [0.0, 1.13, 11.09], [5.87, 6.18, 12.4], [2.94, 4.06, 12.48], [4.39, 1.07, 12.43], [1.48, 1.07, 12.43], [1.31, 3.02, 12.41], [1.57, 7.36, 12.44], [4.56, 3.02, 12.41], [4.3, 7.36, 12.44], [0.0, 1.13, 13.76], [2.94, 0.95, 13.76], [2.94, 7.26, 13.89], [0.0, 3.11, 13.89], [0.0, 5.1, 14.02], [2.94, 5.28, 14.02], [2.94, 2.08, 15.36], [0.0, 0.0, 15.36], [1.47, 5.19, 15.36], [4.4, 5.19, 15.36], [4.27, 7.17, 15.36], [4.53, 3.2, 15.36], [1.6, 7.17, 15.36], [1.34, 3.2, 15.36], [2.94, 5.28, 16.7], [0.0, 5.1, 16.7], [0.0, 3.11, 16.83], [2.94, 7.26, 16.83], [2.94, 0.95, 16.95], [0.0, 1.13, 16.95], [0.0, 6.23, 18.29], [2.94, 4.15, 18.29], [4.4, 1.04, 18.29], [1.47, 1.04, 18.29], [1.34, 3.02, 18.29], [1.6, 7.36, 18.29], [4.53, 3.02, 18.29], [4.27, 7.36, 18.29], [0.0, 1.13, 19.63], [2.94, 0.95, 19.63], [2.94, 7.26, 19.76], [0.0, 3.11, 19.76], [0.0, 5.1, 19.89], [2.94, 5.28, 19.89], [2.94, 2.08, 21.23], [0.0, 0.0, 21.23], [1.47, 5.19, 21.23], [4.4, 5.19, 21.23], [4.27, 7.17, 21.23], [4.53, 3.2, 21.23], [1.6, 7.17, 21.23], [1.34, 3.2, 21.23], [2.94, 5.28, 22.57], [0.0, 5.1, 22.57], [0.0, 3.11, 22.7], [2.94, 7.26, 22.7], [2.94, 0.95, 22.82], [0.0, 1.13, 22.82], [5.84, 6.19, 24.18], [2.95, 4.08, 24.08], [4.41, 1.04, 24.17], [1.47, 1.06, 24.14], [1.32, 3.03, 24.19], [1.55, 7.35, 24.1], [4.56, 3.0, 24.22], [4.27, 7.35, 24.2], [0.02, 1.11, 25.54], [2.94, 0.9, 25.52], [2.86, 7.25, 25.49], [5.86, 3.06, 25.72], [5.8, 5.1, 25.88], [3.04, 5.3, 25.67], [2.83, 2.04, 27.21], [0.33, 0.23, 27.25], [1.57, 5.08, 26.94], [4.31, 5.09, 27.1], [4.54, 7.28, 27.53], [4.47, 3.17, 27.19], [1.58, 7.01, 26.9], [1.33, 3.27, 27.07], [2.87, 5.38, 28.36], [2.8, 7.33, 28.43], [1.98, 0.72, 28.34], [3.09, 7.3, 52.69], [4.66, 0.47, 51.78], [1.51, 0.47, 51.77], [3.09, 5.56, 51.99], [0.15, 7.6, 51.92], [0.16, 6.58, 50.42], [3.09, 6.38, 50.3], [1.64, 0.32, 48.85], [4.55, 0.32, 48.86], [0.16, 5.56, 48.87], [3.09, 7.5, 48.84], [3.1, 6.51, 47.32], [0.16, 6.51, 47.32], [4.56, 0.28, 45.76], [1.63, 0.28, 45.76], [3.1, 5.53, 45.76], [0.16, 7.49, 45.76], [0.16, 6.51, 44.21], [3.1, 6.51, 44.21], [1.63, 0.28, 42.66], [4.56, 0.28, 42.66], [0.16, 5.53, 42.66], [3.1, 7.49, 42.66], [3.1, 6.51, 41.11], [0.16, 6.51, 41.11], [4.56, 0.28, 39.55], [1.63, 0.28, 39.55], [3.1, 5.53, 39.55], [0.16, 7.49, 39.55], [0.16, 6.51, 38.0], [3.1, 6.51, 38.0], [1.63, 0.28, 36.45], [4.56, 0.28, 36.45], [0.16, 5.53, 36.45], [3.1, 7.49, 36.45], [3.1, 6.51, 34.9], [0.16, 6.51, 34.9], [4.52, 0.27, 33.37], [1.57, 0.28, 33.31], [3.14, 5.52, 33.36], [0.12, 7.48, 33.35], [0.18, 6.49, 31.8], [3.08, 6.43, 31.77], [1.56, 0.52, 30.5], [4.48, 0.29, 30.54], [0.27, 5.44, 30.3], [2.97, 7.54, 30.32], [5.45, 6.49, 28.98], [3.09, 3.14, 52.69], [4.66, 4.62, 51.78], [1.51, 4.62, 51.77], [3.09, 1.4, 51.99], [0.15, 3.45, 51.92], [0.16, 2.43, 50.42], [3.09, 2.23, 50.3], [1.64, 4.47, 48.85], [4.55, 4.47, 48.86], [0.16, 1.41, 48.87], [3.09, 3.35, 48.84], [3.1, 2.36, 47.32], [0.16, 2.36, 47.32], [4.56, 4.43, 45.76], [1.63, 4.43, 45.76], [3.1, 1.38, 45.76], [0.16, 3.34, 45.76], [0.16, 2.36, 44.21], [3.1, 2.36, 44.21], [1.63, 4.43, 42.66], [4.56, 4.43, 42.66], [0.16, 1.38, 42.66], [3.1, 3.34, 42.66], [3.1, 2.36, 41.11], [0.16, 2.36, 41.11], [4.56, 4.43, 39.55], [1.63, 4.43, 39.55], [3.1, 1.38, 39.55], [0.16, 3.34, 39.55], [0.16, 2.36, 38.0], [3.1, 2.36, 38.0], [1.63, 4.43, 36.45], [4.56, 4.43, 36.45], [0.16, 1.38, 36.45], [3.1, 3.34, 36.45], [3.1, 2.36, 34.9], [0.16, 2.36, 34.9], [4.61, 4.44, 33.36], [1.68, 4.42, 33.35], [3.05, 1.35, 33.38], [0.21, 3.34, 33.37], [0.14, 2.42, 31.78], [3.09, 2.32, 31.81], [1.79, 4.38, 30.37], [4.64, 4.33, 30.48], [5.84, 1.47, 30.23], [3.2, 3.23, 30.27], [5.26, 2.42, 28.74]], "relaxed_positions_A": [[2.95, 0.71, 7.79], [2.94, 7.32, 8.22], [2.94, 5.43, 8.18], [2.94, 2.01, 9.19], [5.87, 8.1, 9.8], [1.6, 5.07, 9.58], [4.27, 5.06, 9.58], [4.33, 7.07, 9.55], [4.45, 3.24, 9.51], [1.55, 7.08, 9.55], [1.42, 3.24, 9.51], [2.93, 5.31, 10.95], [0.0, 5.11, 10.69], [0.0, 3.06, 10.77], [2.93, 7.27, 11.04], [2.94, 0.91, 11.07], [0.0, 1.13, 11.09], [5.87, 6.18, 12.4], [2.94, 4.06, 12.48], [4.39, 1.07, 12.43], [1.48, 1.07, 12.43], [1.31, 3.02, 12.41], [1.57, 7.36, 12.44], [4.56, 3.02, 12.41], [4.3, 7.36, 12.44], [0.0, 1.13, 13.76], [2.94, 0.95, 13.76], [2.94, 7.26, 13.89], [0.0, 3.11, 13.89], [0.0, 5.1, 14.02], [2.94, 5.28, 14.02], [2.94, 2.08, 15.36], [0.0, 0.0, 15.36], [1.47, 5.19, 15.36], [4.4, 5.19, 15.36], [4.27, 7.17, 15.36], [4.53, 3.2, 15.36], [1.6, 7.17, 15.36], [1.34, 3.2, 15.36], [2.94, 5.28, 16.7], [0.0, 5.1, 16.7], [0.0, 3.11, 16.83], [2.94, 7.26, 16.83], [2.94, 0.95, 16.95], [0.0, 1.13, 16.95], [0.0, 6.23, 18.29], [2.94, 4.15, 18.29], [4.4, 1.04, 18.29], [1.47, 1.04, 18.29], [1.34, 3.02, 18.29], [1.6, 7.36, 18.29], [4.53, 3.02, 18.29], [4.27, 7.36, 18.29], [0.0, 1.13, 19.63], [2.94, 0.95, 19.63], [2.94, 7.26, 19.76], [0.0, 3.11, 19.76], [0.0, 5.1, 19.89], [2.94, 5.28, 19.89], [2.94, 2.08, 21.23], [0.0, 0.0, 21.23], [1.47, 5.19, 21.23], [4.4, 5.19, 21.23], [4.27, 7.17, 21.23], [4.53, 3.2, 21.23], [1.6, 7.17, 21.23], [1.34, 3.2, 21.23], [2.94, 5.28, 22.57], [0.0, 5.1, 22.57], [0.0, 3.11, 22.7], [2.94, 7.26, 22.7], [2.94, 0.95, 22.82], [0.0, 1.13, 22.82], [5.88, 6.2, 24.2], [2.93, 4.1, 24.14], [4.41, 1.03, 24.16], [1.47, 1.04, 24.17], [1.31, 3.01, 24.18], [1.63, 7.34, 24.17], [4.52, 3.0, 24.15], [4.3, 7.35, 24.15], [0.01, 1.11, 25.52], [2.95, 0.91, 25.49], [2.96, 7.25, 25.59], [5.83, 3.08, 25.69], [5.76, 5.06, 25.8], [2.96, 5.26, 25.72], [2.8, 2.03, 27.17], [0.26, 0.2, 27.23], [1.47, 5.1, 26.97], [4.29, 5.11, 27.15], [4.32, 7.22, 27.38], [4.42, 3.16, 27.11], [1.53, 7.05, 26.86], [1.33, 3.25, 27.0], [2.79, 5.33, 28.36], [2.6, 7.32, 28.46], [1.91, 0.77, 28.24], [3.09, 7.29, 52.68], [4.66, 0.46, 51.77], [1.51, 0.46, 51.76], [3.09, 5.55, 51.98], [0.15, 7.59, 51.92], [0.16, 6.57, 50.41], [3.09, 6.37, 50.3], [1.64, 0.31, 48.84], [4.55, 0.31, 48.85], [0.16, 5.55, 48.87], [3.09, 7.5, 48.83], [3.1, 6.5, 47.31], [0.16, 6.5, 47.31], [4.56, 0.27, 45.75], [1.63, 0.28, 45.76], [3.1, 5.52, 45.75], [0.16, 7.48, 45.76], [0.16, 6.5, 44.2], [3.1, 6.5, 44.2], [1.63, 0.27, 42.65], [4.56, 0.28, 42.65], [0.16, 5.52, 42.65], [3.1, 7.48, 42.65], [3.1, 6.5, 41.1], [0.16, 6.5, 41.1], [4.56, 0.27, 39.54], [1.63, 0.28, 39.54], [3.1, 5.52, 39.54], [0.16, 7.48, 39.54], [0.16, 6.5, 37.99], [3.1, 6.5, 37.99], [1.63, 0.27, 36.44], [4.56, 0.28, 36.44], [0.16, 5.52, 36.44], [3.1, 7.48, 36.44], [3.1, 6.5, 34.89], [0.16, 6.5, 34.89], [4.53, 0.26, 33.35], [1.58, 0.28, 33.29], [3.14, 5.52, 33.35], [0.12, 7.47, 33.32], [0.19, 6.5, 31.76], [3.09, 6.48, 31.79], [1.53, 0.48, 30.46], [4.5, 0.37, 30.42], [0.3, 5.54, 30.18], [3.02, 7.59, 30.33], [5.38, 6.63, 28.92], [3.09, 3.14, 52.68], [4.66, 4.62, 51.77], [1.51, 4.61, 51.76], [3.09, 1.4, 51.98], [0.15, 3.44, 51.92], [0.16, 2.42, 50.41], [3.09, 2.22, 50.3], [1.64, 4.46, 48.84], [4.55, 4.46, 48.85], [0.16, 1.4, 48.87], [3.09, 3.35, 48.83], [3.1, 2.35, 47.31], [0.16, 2.35, 47.31], [4.56, 4.42, 45.75], [1.63, 4.43, 45.76], [3.1, 1.37, 45.75], [0.16, 3.33, 45.76], [0.16, 2.35, 44.2], [3.1, 2.35, 44.2], [1.63, 4.42, 42.65], [4.56, 4.43, 42.65], [0.16, 1.37, 42.65], [3.1, 3.33, 42.65], [3.1, 2.35, 41.1], [0.16, 2.35, 41.1], [4.56, 4.42, 39.54], [1.63, 4.43, 39.54], [3.1, 1.37, 39.54], [0.16, 3.33, 39.54], [0.16, 2.35, 37.99], [3.1, 2.35, 37.99], [1.63, 4.42, 36.44], [4.56, 4.43, 36.44], [0.16, 1.37, 36.44], [3.1, 3.33, 36.44], [3.1, 2.35, 34.89], [0.16, 2.35, 34.89], [4.61, 4.43, 33.35], [1.67, 4.43, 33.34], [3.06, 1.36, 33.35], [0.21, 3.34, 33.35], [0.15, 2.45, 31.74], [3.1, 2.35, 31.8], [1.81, 4.42, 30.3], [4.69, 4.41, 30.35], [5.87, 1.54, 30.16], [3.25, 3.28, 30.26], [5.18, 2.4, 28.65]], "largest_force_eV_per_A": 0.078}, "notes_on_the_results": {"warnings": ["Alone, the slab of CoCr₂O₄ has states deep in its gap, as a face that isn't fully reconstructed does. Its bare levels, the dipole and the work may therefore be far from a real surface's, and so may the line-up where the crystals hardly bond.", "Cu₂O's bare levels, and so the dipole, are those of its partly filled plane, and may be far from a real surface's. So may the line-up, where the crystals hardly bond.", "Alone, the slab of Cu₂O has rearranged, moving an atom of Cu by 1.9 Å. Its bare levels are that slab's, and the work is measured against it.", "The joined cell is the search's own, and wasn't started again from the lower bare film, so it may not be the lowest. A lower one would have a higher work, and could have another line-up and dipole.", "The comparison with measurements had each search's own bare slabs and joined cell, so it doesn't test a work that is found this way.", "The comparison with measurements had no search of the whole zone, and took every spin–orbit shift from r²SCAN, so it doesn't test how the edges of CoCr₂O₄ are found here."]}, "run_times": ["structure search with the learned potential PET-MAD and D3 (194 atoms): 378 s on 16 vCPUs (Intel Xeon).", "r²SCAN+rVV10 potentials and edges of a bulk crystal in our DFT code, 2 runs (6 to 14 atoms): 6 to 11 s each on 16 vCPUs (AMD EPYC).", "HSE06 band edges of a bulk crystal in our DFT code, 2 runs (6 to 14 atoms): 9 to 33 s each on 16 vCPUs (AMD EPYC).", "r²SCAN+rVV10 relaxation of a slab in our DFT code, 2 runs (194 atoms): 2,041 to 4,117 s each on 60 vCPUs (Intel Xeon).", "r²SCAN+rVV10 single point of a slab in our DFT code (194 atoms): 2,114 s on 60 vCPUs (Intel Xeon).", "r²SCAN+rVV10 relaxation of a slab in our DFT code, 2 runs (96 to 98 atoms): 309 to 1,737 s each on 16 vCPUs (Intel Xeon).", "r²SCAN+rVV10 single point of a slab in our DFT code, 2 runs (96 to 98 atoms): 185 to 1,072 s each on 16 vCPUs (Intel Xeon).", "r²SCAN+rVV10 relaxation of the film that starts from the table's slab in our DFT code (96 atoms): 178 s on 16 vCPUs (Intel Xeon).", "r²SCAN+rVV10 single point of the film that starts from the table's slab in our DFT code (96 atoms): 330 s on 16 vCPUs (Intel Xeon).", "HSE06 band edges of CoCr₂O₄, at listed points and over the zone, in our DFT code (14 atoms): 41 s on 16 vCPUs (AMD EPYC).", "HSE06 band edges of Cu₂O, at listed points and over the zone, in our DFT code (6 atoms): 9 s on 16 vCPUs (AMD EPYC)."]}